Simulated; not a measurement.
{"formula": "Rb7ZrP4", "space_group": "Pmn2_1", "property": "magnetic ground state among collinear orders", "method": {"name": "r²SCAN+rVV10", "program": "dft", "known_error": "On metals with no moment on V to Ni or in an f shell in our tests, it told rightly whether a magnet has a net moment or is an antiferromagnet in 4 of 7, gave moments to 7 of 18 that have no magnetic order, and made weak magnets' moments several times too large. Its competing phases and elements may have used any of our builds. Put on one zero, their energies agreed within 0.13 meV per atom in nine of ten, but about one magnetic run in fifty ended in another state."}, "notes": ["The moments are spins alone, and a site's is that within a sphere whose radius is about 0.4 of its atom's shortest bond.", "A label such as P1 counts that element's sites, in the structure's order."], "caution": "Some of these results are doubtful; see the notes after them.", "values": {"magnetic_order": "ferromagnetic", "kind_of_order_is_decided_in_this_method": false, "net_moment_μB_per_formula_unit": 1.0, "magnetisation_T": 0.028, "site_moments_μB": {"Zr": -0.05, "P1": 0.16, "P2": 0.09, "P3": 0.15}, "spin_polarisation_at_fermi_level_percent": -100, "whole_band_gap_of_the_insulating_spin_eV": 1.88, "list_of_orders": [{"order": "parallel spins", "energy_meV_per_magnetic_atom": 0}, {"order": "spins opposed in half of the P1–P1 pairs at 6.84 Å and none at 9.47 Å", "energy_meV_per_magnetic_atom": 2.1}, {"order": "spins opposed in none of the P1–P1 pairs at 6.84 Å and all at 9.47 Å", "energy_meV_per_magnetic_atom": 2.1}, {"order": "spins opposed in half of the P1–P1 pairs at 6.84 Å and all at 9.47 Å", "energy_meV_per_magnetic_atom": 2.6}]}, "structure": {"cell": {"a": 10.304, "b": 9.471, "c": 8.468}, "sites": [["Rb", "2a", 0, 0.0394, 0], ["Rb", "2a", 0, 0.3467, 0.2023], ["Rb", "2a", 0, 0.9147, 0.4595], ["Rb", "4b", 0.2069, 0.5401, 0.4823], ["Rb", "4b", 0.2108, 0.1676, 0.6578], ["Zr", "2a", 0, 0.6811, 0.8608], ["P", "2a", 0, 0.4198, 0.7819], ["P", "2a", 0, 0.6876, 0.1593], ["P", "4b", 0.2049, 0.8125, 0.7656]], "relaxed_in": "r²SCAN+rVV10", "starting_structure": "a guess, made by putting other elements into another crystal's structure, and relaxing or resizing it with learned potentials"}, "ground_state": {"method": "r²SCAN+rVV10", "program": "dft", "energy_above_hull_meV_per_atom": 0}, "notes_on_the_results": {"notes": ["By their coarse meshes of k-points, the list's energies can be several meV off.", "The polarisation is averaged over about 0.1 eV, and is negative since it favours the minority spin.", "The magnetic order is undecided, since the lowest states are too close to rank with confidence. One of them has opposed spins and no net moment, and the values are for another. DFT often gives a metal weak moments that the real one lacks, so this one's may not be real.", "No state is clearly lower than this one, of those found from seven collinear starts. The list's distances and energies, per P, are from rougher runs with fewer k-points, on the structure relaxed from parallel spins. With the full k-points, and relaxed only where that promised a gain, the best other state lies 2.1 meV per P higher. The list leaves out the state without moments, which lies at +12.7. One rougher run, whose opposed spins are slight within the atomic spheres, ended 2.3 meV per P above parallel spins, and isn't counted among the other states.", "The ground state's Fermi level lies about 0.2 eV below a gap of about 1.4 eV, with 2 holes between them for every 24 atoms. It is a half-metal, with its gap in the majority spin."]}}